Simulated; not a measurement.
{"material": "Pm-3n V₃Si(100) on Ibam Ba₂ZnBi₂(010)", "family": "metals on semiconductors and insulators", "design": {"substrate": "Ba2ZnBi2", "film": "V3Si", "fit": 1}, "method": "One abrupt interface between two stoichiometric slabs in vacuum, at 0 K, with the film strained to the substrate. Indices are on the axes of each space group's standard setting. Each crystal was relaxed beforehand in r²SCAN+rVV10 in VASP. The learned potential PET-MAD ranked its faces and endings, and with D3 chose the arrangement, and but for magnetic metals and some other magnets set the film's thinning and inner displacements and each slab's far face, which DFT holds as they are. r²SCAN+rVV10 in our DFT code (PAW, 480 eV, dipole correction) relaxed up to 6 Å on each side of the interface, and the same atoms of each slab alone, for up to three pairs of endings. The values are those of the pair with the highest work of separation less the cost of its two cuts, which is the potential's less what the bare slabs gain in DFT. Band edges are those of the unstrained bulk crystals in HSE06, plus any spin–orbit shift from r²SCAN in VASP, lined up by the atoms' potentials in each slab's middle, and followed to the interface along any field there.", "check_against_measurements": {"summary": "The barriers were compared with published measurements on 249 pairs, whatever face was measured and with a pair's two barriers related by its measured gap, and were 0.45 eV off for electrons and 0.53 for holes (root mean square), with the largest misses on wide gaps. Their differences between two substrates under one metal beat predicting none, though for electrons only narrowly without the gaps of over 5 eV, but those between two metals on one substrate didn't: they were 0.44 eV off against 0.38, though 70% of those measured at 0.2 eV or more had the right sign. The works were compared with those of 62 pairs, mostly from liquid drops on ceramics or glass and then raised by 28% (the median by which the solid metals' calculated surface energies exceed their liquids' measured surface tensions), and were 0.76 J/m² too high on average, most of all on nitrides, SiC and diamond, and their differences were worse than predicting none (1.04 against 0.54 J/m²). The dipole is unchecked. Where two metals' barriers were calculated to differ by 0.65 eV or more, the measured difference was typically a third of that, so a ranking of metals is the calculation's, and may not hold in real contacts. The 25 electron barriers that were calculated at 0.6 eV or less, with 1.5 eV or more for holes, were 0.5 eV too low on average. About a fifth of the library was added after this comparison: most of its magnets, ordered alloys and semimetals, every crystal of over 24 atoms, and those with Pr, Nd or a noble gas. Eleven electron barriers with those metals, seven of them Cr's, were then 0.77 eV off, or 0.43 without Cr on BN, which was 2.2 eV too low. Three more were stopped unfinished.", "properties": {"electron barrier": {"bar": "missed, with an error in a change of substrate of 0.63 eV, against a bar of 0.40 and 1.31 for predicting no change", "least_change_taken_as_resolved": "0.65 eV"}, "hole barrier": {"bar": "missed, with an error in a change of substrate of 0.80 eV, against a bar of 0.40 and 1.71 for predicting no change", "least_change_taken_as_resolved": "0.8 eV"}}, "failed": {"a barrier's change between two metals on one substrate": "an error of 0.44 eV, against a bar of 0.40 and 0.38 for predicting no change", "work of separation": "an error in a change of 1.04 J/m², against a bar of 0.45 and 0.54 for predicting no change"}}, "known_limit": "Against measurements of liquid metals on crystals with a gap, this method's works of separation did worse than predicting no change. They are those of ideal, clean faces, and can be many times the measured ones, above all on diamond, SiC and nitrides. Our DFT code often warns that a k-mesh, which is shifted off Γ, lacks the crystal's symmetry. For 107 bulk crystals with that warning, the HSE06 gaps were within 0.1 eV of VASP's. Its effect on the slabs is untested.", "warnings": ["Spin–orbit coupling may close or invert Ba₂ZnBi₂'s gap, which these edges don't allow for, so they may be out by a few tenths of an eV.", "V₃Si is taken to have no magnetic order, and so has no spin here, whether or not r²SCAN would give it a moment.", "Nothing tests how far the two crystals would react in time, or whether this interface could be grown. Other faces, endings or oxygen contents can give very different values."], "caution": "Some of these results are doubtful; see the notes after them.", "substrate": {"formula": "Ba2ZnBi2", "space_group": "Ibam", "lattice_lengths_A": [7.304, 14.387, 7.094], "face": "(010)", "cells_in_the_ending": 1, "outer_planes_before_relaxing": "Ba₂, Bi₂ at 0.3 Å, Zn₂ at 1.9 Å", "on_the_relaxed_bare_face": "each element's outermost atom lies at a depth of 0.0 Å for Ba, 0.3 Å for Bi and 1.9 Å for Zn", "hse06_gap_eV": 0.03, "r2scan_rvv10_gap_without_spin_orbit_coupling_eV": 0.37, "spin_orbit_coupling_included": true, "bare_ionisation_energy_eV": 2.57, "bare_electron_affinity_eV": 2.54}, "film": {"formula": "V3Si", "space_group": "Pm-3n", "lattice_lengths_A": [4.673, 4.673, 4.673], "face": "(100)", "cells_in_the_ending": 1, "outer_planes_before_relaxing": "V₂Si, V at 1.2 Å, V₂Si at 2.3 Å", "on_the_relaxed_bare_face": "each element's outermost atom lies at a depth of 0.0 Å for Si and 0.2 Å for V", "note": "The lattice lengths are the unstrained crystal's, and the bare levels the strained film's.", "bare_work_function_eV": 4.31}, "fit": "5 cells of V₃Si(100) on 2 of Ba₂ZnBi₂(010), with [02-1] along [101], in 103.6 Å² and 180 atoms; the film is strained by −1.2% and −4.0% in the plane and +2.1% along its normal", "values": {"electron_barrier_eV": 0.12, "hole_barrier_eV": -0.09, "work_of_separation_J_per_m2": 1.27, "shortest_distance_across_A": 3.02, "interface_dipole_eV": 1.65}, "standard_errors": {"work_of_separation_J_per_m2": 0.03, "electron_barrier_eV": 0.2, "hole_barrier_eV": 0.2, "interface_dipole_eV": 0.36, "shortest_distance_across_A": 0.15}, "definitions": {"electron_barrier_eV": "The substrate's conduction edge less the Fermi level.", "hole_barrier_eV": "The Fermi level less the substrate's valence edge.", "work_of_separation_J_per_m2": "The energy to part the interface into two relaxed slabs, with the film still strained.", "shortest_distance_across_A": "The shortest distance between an atom of the substrate and one of the film.", "interface_dipole_eV": "How far joining raises the film's levels against the substrate's, from where a common vacuum level puts them.", "standard_errors": "Rough allowances for tied endings, a field in a slab, charge in r²SCAN's bands or a semimetal's gap on the k-mesh. They aren't statistical, and leave out the method's own error."}, "search": ["the learned potential PET-MAD, with D3's dispersion, relaxed 32 placings of 2 pairs of endings, and has a work of separation of 1.38 J/m² for this one", "Ba₂ZnBi₂ ends, before relaxing and in one cell of its face, in Ba₂, Bi₂ at 0.3 Å, Zn₂ at 1.9 Å", "V₃Si ends, before relaxing and in one cell of its face, in V₂Si, V at 1.2 Å, V₂Si at 2.3 Å"], "other_endings": ["in the same DFT with V₃Si ending in V, V₂Si at 1.2 Å, V at 2.3 Å, which ranks 0.14 J/m² behind: electron barrier 0.05 eV, hole barrier −0.02 eV, dipole +1.05 eV and work of separation 1.21 J/m², with a bare work function of 3.64 eV for V₃Si and V–Bi nearest across (its joined cell's furthest atom, of V, moved 0.87 Å; less sure, for charge in r²SCAN's own bands and a negative barrier)", "another pair of endings ties with the first, in this ranking or in the potential's alone, so its values could have come first"], "bonding": "shortest distance across 3.02 Å (V–Bi, the film's atom first); contacts within 1.17 times their covalent radii and 0.7 Å of both atoms' shortest: V–Bi 10.6 per nm² at 3.02–3.34 Å, V–Ba 10.6 per nm² at 3.05–3.92 Å, Si–Ba 3.9 per nm² at 3.23–3.67 Å", "structure": {"cell_A": [[7.094, 7.304, 0.0], [-7.094, 7.304, 0.0], [0.0, 0.0, 51.84]], "symbols": "Ba Ba Bi Bi Zn Zn Bi Bi Ba Ba Ba Ba Bi Bi Zn Zn Bi Bi Ba Ba Ba Ba Bi Bi Zn Zn Bi Bi Ba Ba Ba Ba Bi Bi Zn Zn Bi Bi Ba Ba Ba Ba Bi Bi Zn Zn Bi Bi Ba Ba Ba Ba Bi Bi Zn Zn Bi Bi Ba Ba Ba Ba Bi Bi Zn Zn Bi Bi Ba Ba Ba Ba Bi Bi Zn Zn Bi Bi Ba Ba V V V Si V V V Si V V V Si V V V Si V V V Si V V V Si V V V Si V V V Si V V V Si V V V Si V V V Si V V V Si V V V Si V V V Si V V V Si V V V Si V V V Si V V V Si V V V Si V V V Si V V V Si V V V Si V V V Si V V V Si V V V Si", "substrate_atoms": 80, "positions_from_the_learned_potential_A": [[3.54, 5.75, 6.6], [0.0, 8.87, 6.6], [-0.0, 5.17, 6.86], [-3.54, 9.45, 6.85], [-1.77, 10.96, 8.51], [1.77, 3.66, 8.51], [0.0, 9.43, 10.11], [3.55, 5.18, 10.11], [-3.55, 8.82, 10.46], [0.0, 5.79, 10.46], [-0.0, 9.44, 13.76], [3.55, 5.16, 13.76], [-3.55, 8.83, 14.09], [0.0, 5.78, 14.09], [-5.32, 7.3, 15.71], [-1.77, 7.3, 15.71], [3.55, 5.78, 17.33], [-0.0, 8.83, 17.33], [0.0, 5.16, 17.66], [-3.55, 9.44, 17.66], [3.55, 5.79, 20.95], [-0.0, 8.82, 20.95], [0.0, 5.18, 21.28], [-3.55, 9.43, 21.28], [-1.77, 10.96, 22.9], [1.77, 3.65, 22.9], [-0.0, 9.43, 24.52], [3.55, 5.18, 24.52], [-3.55, 8.82, 24.85], [0.0, 5.79, 24.85], [0.04, 9.42, 28.06], [3.52, 5.17, 28.18], [-3.52, 8.9, 28.46], [-0.01, 5.8, 28.46], [-5.25, 7.33, 30.07], [-1.71, 7.43, 30.12], [3.5, 5.68, 31.92], [0.02, 8.59, 32.8], [-0.07, 4.89, 31.82], [-3.69, 9.56, 32.0], [-3.55, 5.75, 6.6], [0.0, 1.57, 6.6], [-0.0, 12.48, 6.86], [3.55, 9.45, 6.85], [-1.77, 3.66, 8.51], [1.77, 10.96, 8.51], [0.0, 2.12, 10.11], [-3.55, 5.18, 10.11], [3.55, 8.82, 10.46], [0.0, 13.09, 10.46], [-0.0, 2.14, 13.76], [-3.55, 5.16, 13.76], [3.55, 8.83, 14.09], [0.0, 13.08, 14.09], [1.77, 7.3, 15.71], [5.32, 7.3, 15.71], [-3.55, 5.78, 17.33], [-0.0, 1.53, 17.33], [0.0, 12.47, 17.66], [3.55, 9.44, 17.66], [-3.55, 5.79, 20.95], [-0.0, 1.51, 20.95], [0.0, 12.48, 21.28], [3.55, 9.43, 21.28], [-1.77, 3.65, 22.9], [1.77, 10.96, 22.9], [-0.0, 2.12, 24.52], [-3.55, 5.18, 24.52], [3.55, 8.82, 24.85], [0.0, 13.09, 24.85], [-0.03, 2.11, 28.15], [-3.52, 5.18, 28.12], [3.55, 8.8, 28.52], [0.03, 13.03, 28.52], [1.65, 7.36, 30.28], [5.32, 7.17, 30.24], [-3.36, 6.05, 31.96], [-0.05, 1.39, 31.93], [0.32, 12.45, 32.03], [3.59, 9.52, 31.88], [1.36, 12.87, 45.24], [-0.34, 11.01, 44.1], [1.65, 10.33, 44.1], [-0.77, 13.6, 44.11], [1.36, 12.86, 43.01], [-1.11, 12.51, 41.75], [-1.84, 10.29, 41.75], [0.65, 10.67, 41.74], [1.37, 12.86, 40.58], [-0.4, 11.04, 39.4], [1.71, 10.31, 39.4], [-0.76, 13.59, 39.41], [1.36, 12.86, 38.18], [-1.12, 12.49, 37.1], [-1.85, 10.3, 37.07], [0.66, 10.66, 37.07], [1.35, 12.83, 35.76], [-0.45, 10.98, 34.84], [1.67, 10.25, 34.78], [-0.77, 13.58, 34.85], [-1.48, 4.1, 45.24], [3.92, 9.55, 44.1], [-1.19, 1.56, 44.1], [-3.6, 4.83, 44.11], [-1.47, 4.1, 43.01], [3.15, 11.05, 41.75], [2.42, 8.83, 41.75], [4.91, 9.21, 41.74], [-1.47, 4.1, 40.58], [3.86, 9.59, 39.42], [-1.11, 1.54, 39.41], [-3.6, 4.83, 39.4], [-1.46, 4.13, 38.18], [3.16, 11.04, 37.08], [2.44, 8.84, 37.11], [4.95, 9.22, 37.12], [-1.44, 4.17, 35.72], [3.92, 9.57, 34.93], [-1.19, 1.6, 34.72], [-3.64, 4.74, 34.72], [-0.06, 8.49, 45.24], [-1.76, 6.63, 44.1], [0.23, 5.94, 44.1], [-2.18, 9.21, 44.11], [-0.06, 8.48, 43.01], [-2.53, 8.13, 41.75], [-3.26, 5.91, 41.75], [-0.76, 6.29, 41.74], [-0.05, 8.48, 40.58], [-1.82, 6.66, 39.39], [0.29, 5.92, 39.39], [-2.19, 9.21, 39.4], [-0.06, 8.47, 38.19], [-2.55, 8.11, 37.07], [-3.27, 5.9, 37.0], [-0.78, 6.3, 37.03], [-0.05, 8.47, 35.81], [-1.84, 6.66, 34.64], [0.35, 6.0, 34.83], [-2.24, 9.2, 34.84], [4.2, 7.02, 45.24], [2.5, 5.17, 44.1], [-2.61, 11.79, 44.1], [2.07, 7.75, 44.11], [4.2, 7.02, 43.01], [1.73, 6.67, 41.75], [1.0, 4.45, 41.75], [3.49, 4.83, 41.74], [4.2, 7.02, 40.58], [2.44, 5.2, 39.4], [-2.55, 11.76, 39.4], [2.07, 7.75, 39.42], [4.21, 7.01, 38.2], [1.73, 6.67, 37.07], [1.0, 4.47, 37.06], [3.49, 4.82, 37.03], [4.24, 7.04, 35.85], [2.54, 5.22, 34.63], [-2.61, 11.84, 34.67], [2.17, 7.77, 34.81], [-4.32, 9.95, 45.24], [-6.01, 8.09, 44.1], [-4.03, 7.41, 44.1], [0.65, 3.37, 44.11], [-4.31, 9.94, 43.01], [0.31, 2.29, 41.75], [6.67, 7.37, 41.75], [-5.02, 7.75, 41.74], [-4.31, 9.94, 40.58], [-6.06, 8.12, 39.38], [-3.97, 7.38, 39.38], [0.66, 3.37, 39.39], [-4.32, 9.93, 38.17], [0.33, 2.3, 37.02], [6.68, 7.38, 37.09], [-5.03, 7.74, 37.01], [-4.35, 9.92, 35.76], [-6.09, 8.13, 34.71], [-4.03, 7.31, 34.7], [0.69, 3.44, 34.74]], "relaxed_positions_A": [[3.54, 5.75, 6.6], [0.0, 8.87, 6.6], [-0.0, 5.17, 6.86], [-3.54, 9.45, 6.85], [-1.77, 10.96, 8.51], [1.77, 3.66, 8.51], [0.0, 9.43, 10.11], [3.55, 5.18, 10.11], [-3.55, 8.82, 10.46], [0.0, 5.79, 10.46], [0.0, 9.44, 13.76], [3.55, 5.16, 13.76], [-3.55, 8.83, 14.09], [0.0, 5.78, 14.09], [-5.32, 7.3, 15.71], [-1.77, 7.3, 15.71], [3.55, 5.78, 17.33], [0.0, 8.83, 17.33], [0.0, 5.16, 17.66], [-3.55, 9.44, 17.66], [3.55, 5.79, 20.95], [0.0, 8.82, 20.95], [0.0, 5.18, 21.28], [-3.55, 9.43, 21.28], [-1.77, 10.96, 22.9], [1.77, 3.65, 22.9], [0.0, 9.43, 24.52], [3.55, 5.18, 24.52], [-3.55, 8.82, 24.85], [0.0, 5.79, 24.85], [0.03, 9.41, 28.07], [3.52, 5.19, 28.19], [-3.51, 8.9, 28.41], [-0.02, 5.79, 28.38], [-5.23, 7.35, 30.07], [-1.69, 7.44, 30.13], [3.5, 5.65, 31.83], [-0.03, 8.56, 32.65], [-0.05, 4.9, 31.75], [-3.67, 9.56, 31.98], [-3.55, 5.75, 6.6], [0.0, 1.57, 6.6], [-0.0, 12.48, 6.86], [3.55, 9.45, 6.85], [-1.77, 3.66, 8.51], [1.77, 10.96, 8.51], [0.0, 2.12, 10.11], [-3.55, 5.18, 10.11], [3.55, 8.82, 10.46], [0.0, 13.09, 10.46], [0.0, 2.14, 13.76], [-3.55, 5.16, 13.76], [3.55, 8.83, 14.09], [0.0, 13.08, 14.09], [1.77, 7.3, 15.71], [5.32, 7.3, 15.71], [-3.55, 5.78, 17.33], [0.0, 1.53, 17.33], [0.0, 12.47, 17.66], [3.55, 9.44, 17.66], [-3.55, 5.79, 20.95], [0.0, 1.51, 20.95], [0.0, 12.48, 21.28], [3.55, 9.43, 21.28], [-1.77, 3.65, 22.9], [1.77, 10.96, 22.9], [0.0, 2.12, 24.52], [-3.55, 5.18, 24.52], [3.55, 8.82, 24.85], [0.0, 13.09, 24.85], [-0.0, 2.09, 28.14], [-3.51, 5.21, 28.14], [3.56, 8.81, 28.53], [0.04, 13.05, 28.48], [1.65, 7.34, 30.28], [5.34, 7.18, 30.21], [-3.39, 6.03, 31.92], [-0.02, 1.4, 31.85], [0.26, 12.47, 31.97], [3.62, 9.45, 31.91], [1.35, 12.88, 45.29], [-0.35, 11.03, 44.15], [1.64, 10.34, 44.14], [-0.77, 13.61, 44.16], [1.36, 12.87, 43.06], [-1.11, 12.52, 41.8], [-1.85, 10.3, 41.8], [0.65, 10.68, 41.79], [1.36, 12.87, 40.63], [-0.41, 11.07, 39.43], [1.69, 10.31, 39.43], [-0.77, 13.61, 39.44], [1.36, 12.88, 38.22], [-1.12, 12.54, 37.09], [-1.86, 10.29, 37.08], [0.65, 10.69, 37.1], [1.35, 12.84, 35.72], [-0.45, 10.99, 34.83], [1.61, 10.28, 34.75], [-0.77, 13.6, 34.83], [-1.48, 4.11, 45.29], [3.91, 9.56, 44.15], [-1.19, 1.57, 44.14], [-3.61, 4.84, 44.16], [-1.48, 4.11, 43.06], [3.14, 11.06, 41.8], [2.41, 8.84, 41.8], [4.9, 9.22, 41.79], [-1.48, 4.11, 40.63], [3.86, 9.61, 39.44], [-1.14, 1.54, 39.42], [-3.61, 4.84, 39.43], [-1.47, 4.12, 38.22], [3.14, 11.08, 37.07], [2.41, 8.84, 37.1], [4.93, 9.23, 37.12], [-1.45, 4.15, 35.67], [3.85, 9.62, 34.94], [-1.1, 1.58, 34.72], [-3.64, 4.77, 34.72], [-0.07, 8.5, 45.29], [-1.76, 6.64, 44.15], [0.22, 5.96, 44.14], [-2.19, 9.22, 44.16], [-0.06, 8.49, 43.06], [-2.53, 8.14, 41.8], [-3.27, 5.92, 41.8], [-0.77, 6.3, 41.79], [-0.06, 8.49, 40.63], [-1.81, 6.67, 39.41], [0.27, 5.91, 39.42], [-2.2, 9.22, 39.43], [-0.07, 8.48, 38.23], [-2.55, 8.13, 37.09], [-3.27, 5.9, 37.04], [-0.78, 6.3, 37.05], [-0.06, 8.48, 35.78], [-1.79, 6.69, 34.59], [0.31, 6.01, 34.78], [-2.22, 9.21, 34.84], [4.19, 7.04, 45.29], [2.49, 5.18, 44.15], [-2.61, 11.8, 44.14], [2.06, 7.76, 44.16], [4.19, 7.03, 43.06], [1.72, 6.68, 41.8], [0.99, 4.46, 41.8], [3.48, 4.84, 41.79], [4.2, 7.03, 40.63], [2.44, 5.22, 39.42], [-2.56, 11.76, 39.42], [2.07, 7.76, 39.44], [4.2, 7.03, 38.24], [1.73, 6.69, 37.08], [1.0, 4.46, 37.06], [3.49, 4.84, 37.05], [4.23, 7.06, 35.76], [2.52, 5.25, 34.66], [-2.57, 11.84, 34.7], [2.12, 7.79, 34.81], [-4.32, 9.96, 45.29], [-6.02, 8.1, 44.15], [-4.03, 7.42, 44.14], [0.65, 3.38, 44.16], [-4.32, 9.95, 43.06], [0.31, 2.3, 41.8], [6.67, 7.38, 41.8], [-5.03, 7.76, 41.79], [-4.32, 9.95, 40.63], [-6.07, 8.15, 39.41], [-3.99, 7.37, 39.41], [0.65, 3.38, 39.42], [-4.32, 9.95, 38.21], [0.32, 2.32, 37.04], [6.68, 7.38, 37.09], [-5.03, 7.76, 37.04], [-4.33, 9.94, 35.72], [-6.08, 8.13, 34.66], [-4.01, 7.32, 34.71], [0.69, 3.44, 34.75]], "largest_force_eV_per_A": 0.073}, "notes_on_the_results": {"warnings": ["The Fermi level has reached r²SCAN's own conduction band, whose carriers hold it back, so the barriers are less sure. The edges are read just behind the relaxed atoms.", "A negative barrier's size isn't reliable, since the edges were corrected after the charge had settled, and the k-mesh misses the band's extremum. It means that there is little or no barrier, and that the other is about the gap."]}, "run_times": ["structure search with the learned potential PET-MAD and D3 (180 atoms): 283 s on 16 vCPUs (Intel Xeon).", "r²SCAN+rVV10 potentials and edges of a bulk crystal in our DFT code (10 atoms): 13 s on 16 vCPUs (AMD EPYC).", "HSE06 band edges of a bulk crystal in our DFT code (10 atoms): 21 s on 16 vCPUs (AMD EPYC).", "r²SCAN+rVV10 relaxation of a slab in our DFT code, 5 runs (80 to 180 atoms): 99 to 1,434 s each on 16 vCPUs (Intel Xeon).", "r²SCAN+rVV10 single point of a slab in our DFT code, 2 runs (180 atoms): 293 to 400 s each on 60 vCPUs (Intel Xeon).", "r²SCAN+rVV10 single point of a slab in our DFT code, 3 runs (80 to 100 atoms): 100 to 324 s each on 16 vCPUs (Intel Xeon)."]}